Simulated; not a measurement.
{"property": "segregation of a dopant, solute or vacancy to a planar fault", "host": "RuAl", "host_structure": "B2", "fault": "antiphase boundary on (1 1 2), with a shift of 1/2[1 1 -1]", "guest": "Ge on a site of Ru", "series": ["Guests on sites of Ru at the antiphase boundary on (1 1 2), with a shift of 1/2[1 1 -1] in B2 RuAl"], "definition": "A segregation energy is that of the cell with the guest at a site, less that with it at the reference, 11.6 Å from the fault's middle. A negative one means that the fault binds the guest. As the clean fault relaxed, its two sides moved 0.5 Å sideways from the ideal structure's.", "method": "r²SCAN in our DFT code, with plane waves and PAW, in a fixed periodic cell of 160 sites, in which the faults lie 24 Å apart and the guest 8.4 Å from its images. The learned potential PET-MAD, which knows no charge, relaxed 15 starts, with the guest or its neighbours pushed off each site. r²SCAN relaxed every atom, from each ideal site, keeping each start's symmetry. The plane waves faded out smoothly about a cutoff of 450 eV, with Gaussian smearing of 0.2 eV, and energies are taken to zero width. It was relaxed on 3×3×1 k-points, and its energy is on 9×7×2. Our DFT code's search for lower electronic states ran on each final structure, on the coarser mesh, and included magnetic ones. PBEsol and RPBE repeated the main sites as single points on r²SCAN's structures, at 360 and 360 eV. The structures were scaled by 0.998 for PBEsol and 1.013 for RPBE, which brings the pure host to that functional's own volume. As one of a random few per cent, r²SCAN's single points were repeated in VASP 6.6.1, at 520 eV and from our DFT code's moments, on the coarser mesh and with our DFT code's change to the finer one added. There is no spin–orbit coupling, and no vibration or temperature. Neighbours are listed out to 3.15 Å, or to 1.22 times the nearest one's distance if that is more.", "known_errors": "These segregation energies haven't been checked against measurements. Wider or longer cells, or denser k-meshes, moved the energies of ten substitutional solutes in nonmagnetic elemental metals by 0.005 eV (5%) on average, and at most by 0.02. Larger cells weren't tried in compounds. A search with three times the starts and no symmetry changed one of 13 cases drawn at random, none of them an interstitial, by over 0.01 eV. That was Ni in TiN, by 0.06, which can leave its site in several directions. A metal's expansion is an estimate, corrected by the finer mesh's stress and a guessed stiffness, and can differ by 0.05 Å from its relaxed structure's.", "doubts": ["Some of these results are doubtful; see the notes after them."], "segregation_energy_on_the_site_nearest_the_fault's_middle_eV": {"r2SCAN": -0.774, "PBEsol": -0.855, "RPBE": -0.794, "r2SCAN in VASP": -0.794}, "agreement": "The methods agree on the sign. They span 0.081, or 10% of their mean size.", "sites": [{"height_ang": -0.59, "segregation_energy_eV": {"r2SCAN": -0.774, "PBEsol": -0.855, "RPBE": -0.794, "r2SCAN in VASP": -0.794}, "r2SCAN": {"without_the_guest": {"neighbours_ang": "2 Ru at 2.499, 1 Al at 2.580, 1 Al at 2.591, 1 Al at 2.643, 2 Al at 2.650, 1 Ru at 2.697, 2 Ru at 2.894, 1 Al at 2.903, 1 Ru at 2.975", "bader_charge_e": -1.26}, "neighbours_ang": "2 Ru at 2.514, 1 Ru at 2.615, 1 Al at 2.648, 1 Al at 2.689, 2 Al at 2.703, 1 Al at 2.788, 1 Ru at 2.830, 2 Ru at 2.926, 1 Al at 2.949", "move_off_the_site_ang": 0.07, "bader_charge_e": -0.49, "segregation_on_the_coarser_mesh_eV": -0.799}}, {"height_ang": -1.69, "segregation_energy_eV": {"r2SCAN": 0.695, "PBEsol": 0.637, "RPBE": 0.648, "r2SCAN in VASP": 0.685}, "r2SCAN": {"without_the_guest": {"neighbours_ang": "2 Al at 2.511, 1 Al at 2.589, 1 Al at 2.594, 2 Al at 2.648, 1 Ru at 2.697, 1 Al at 2.722, 1 Al at 2.814, 2 Ru at 2.894, 1 Ru at 3.060, 2 Ru at 3.076", "bader_charge_e": -2.3}, "neighbours_ang": "1 Ru at 2.587, 1 Al at 2.640, 2 Al at 2.659, 3 Al at 2.672, 1 Ru at 2.678, 1 Al at 2.708, 2 Ru at 2.817, 2 Ru at 3.142", "move_off_the_site_ang": 0.34, "bader_charge_e": -0.79, "segregation_on_the_coarser_mesh_eV": 0.658}}, {"height_ang": -3.02, "segregation_energy_eV": {"r2SCAN": 0.955}, "r2SCAN": {"without_the_guest": {"neighbours_ang": "1 Al at 2.486, 2 Al at 2.516, 1 Al at 2.580, 3 Al at 2.590, 1 Al at 2.602, 1 Ru at 2.975, 2 Ru at 2.997, 1 Ru at 3.002, 2 Ru at 3.076", "bader_charge_e": -2.39}, "neighbours_ang": "1 Al at 2.630, 1 Al at 2.664, 2 Al at 2.679, 2 Al at 2.690, 1 Al at 2.726, 1 Ru at 2.765, 1 Al at 2.770, 2 Ru at 2.778, 1 Ru at 3.032, 2 Ru at 3.170", "move_off_the_site_ang": 0.2, "bader_charge_e": -0.93, "segregation_on_the_coarser_mesh_eV": 0.919}}, {"height_ang": -10.35, "segregation_energy_eV": {"r2SCAN": -0.009}, "r2SCAN": {"without_the_guest": {"neighbours_ang": "8 Al at 2.583, 6 Ru at 2.983", "bader_charge_e": -2.12}, "neighbours_ang": "1 Al at 2.699, 1 Al at 2.707, 4 Al at 2.726, 2 Al at 2.734, 2 Ru at 2.884, 1 Ru at 2.893, 3 Ru at 2.898", "move_off_the_site_ang": 0.01, "bader_charge_e": -0.89, "segregation_on_the_coarser_mesh_eV": -0.006}}, {"height_ang": -11.57, "role": "the reference", "stands_at_eV": 0.0, "r2SCAN": {"without_the_guest": {"neighbours_ang": "8 Al at 2.583, 6 Ru at 2.983", "bader_charge_e": -2.12}, "neighbours_ang": "2 Al at 2.704, 4 Al at 2.725, 2 Al at 2.738, 6 Ru at 2.893", "move_off_the_site_ang": 0.0, "bader_charge_e": -0.88}}], "relaxation_volume_at_the_reference_from_the_cell's_pressure_r2SCAN_ang3": 3.2, "clean_fault_r2SCAN": {"energy_mJ_per_m2": 942, "expansion_along_the_normal_ang": 0.1, "volume_for_each_site_ang3": 13.33}, "perfect_crystal_r2SCAN": {"space_group": "Pm-3m (221)", "unstrained_cell_to_which_the_indices_refer": {"a_ang": 2.983, "b_ang": 2.983, "c_ang": 2.983, "alpha": 90.0, "beta": 90.0, "gamma": 90.0}, "bulk_modulus_at_fixed_shape_and_sites_GPa": 220}, "structures_r2SCAN": {"about": "The atoms are those nearest the guest, in Å from it, with z along the fault's normal.", "cell_ang": [[8.438, 0.0, 0.0], [0.0, 10.334, 0.0], [0.0, -1.344, 24.459]], "at_a_height_of_-0.59_ang": ["Ge 0.000 0.000 0.000", "Ru 2.118 0.472 1.269", "Ru -2.118 0.472 1.269", "Ru 0.000 -1.224 2.312", "Al 0.000 -2.647 -0.059", "Al 0.000 2.686 -0.122", "Al 2.174 -0.894 -1.335", "Al -2.174 -0.894 -1.335", "Al 0.000 0.987 -2.608", "Ru 0.000 -1.596 -2.338", "Ru 2.095 1.702 -1.131", "Ru -2.095 1.702 -1.131", "Al 0.000 1.376 2.608", "Al 2.132 -2.132 1.370", "Al -2.132 -2.132 1.370", "Al 2.110 3.032 1.385", "Al -2.110 3.032 1.385", "Ru 2.113 -3.449 -1.115", "Ru -2.113 -3.449 -1.115", "Ru 4.219 0.043 -0.051", "Ru 2.108 0.076 -3.689", "Ru -2.108 0.076 -3.689", "Ru 0.000 3.518 -2.451", "Al 2.101 -0.418 3.741", "Al -2.101 -0.418 3.741", "Al 0.000 -3.802 2.578", "Ru 0.000 3.949 2.374"], "at_the_reference": ["Ge 0.000 0.000 0.000", "Al 0.000 2.702 -0.001", "Al 0.000 -2.705 -0.001", "Al -2.225 0.911 1.282", "Al -2.224 -0.910 -1.286", "Al 2.225 0.911 1.282", "Al 2.224 -0.910 -1.286", "Al 0.000 0.914 -2.580", "Al 0.000 -0.914 2.582", "Ru -2.046 -1.667 1.183", "Ru 0.000 1.665 2.364", "Ru 2.046 -1.667 1.183", "Ru -2.046 1.667 -1.185", "Ru 2.046 1.667 -1.185", "Ru 0.000 -1.666 -2.367", "Ru 4.219 -0.002 0.001", "Ru 0.000 -3.447 2.439", "Ru -2.110 0.005 3.657", "Ru 0.000 3.446 -2.440", "Ru 2.110 0.005 3.657", "Ru -2.111 3.449 1.219", "Ru -2.110 -3.448 -1.222", "Ru 2.111 3.449 1.219", "Ru 2.110 -3.448 -1.222", "Ru -2.110 -0.001 -3.661", "Ru 2.110 -0.001 -3.661"]}, "notes_on_the_results": {"doubts": ["The guest made whole atomic planes slide, by up to 0.33 Å, which a lone guest couldn't do, so its energy there may be too low."]}, "run_times": ["r²SCAN relaxation of the perfect crystal, in our DFT code (2 atoms): 15 s on 8 vCPUs (AMD EPYC).", "a search of a boundary's structures on the learned potential PET-MAD (40 atoms): 31 s on 16 vCPUs (Intel Xeon).", "r²SCAN relaxation of a fault, with single points of it and of the perfect crystal, in our DFT code (40 atoms): 887 s on 16 vCPUs (AMD EPYC).", "a search of a guest's sites and forms on the learned potential PET-MAD (160 atoms): 50 s on 16 vCPUs (AMD EPYC).", "r²SCAN runs of the wide cell without a guest, in our DFT code, 2 runs (160 atoms): 278 to 479 s each on 16 vCPUs (AMD EPYC, AMD EPYC 9755).", "r²SCAN relaxation and single point of a guest at one site, in our DFT code, 5 runs (160 atoms): 1,433 to 2,574 s each on 16 vCPUs (AMD EPYC 9755, Intel Xeon 6975P-C).", "PBEsol search for the perfect crystal's volume, in our DFT code (2 atoms): 6 s on 8 vCPUs (AMD EPYC).", "PBEsol single points on r²SCAN's structures, in our DFT code, 3 runs (160 atoms): 304 to 879 s each on 16 vCPUs (AMD EPYC 9755, AMD EPYC 9R45, Intel Xeon 6975P-C).", "RPBE search for the perfect crystal's volume, in our DFT code (2 atoms): 9 s on 8 vCPUs (AMD EPYC).", "RPBE single points on r²SCAN's structures, in our DFT code, 3 runs (160 atoms): 370 to 680 s each on 16 vCPUs (AMD EPYC, Intel Xeon 6975P-C)."]}